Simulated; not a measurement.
{"formula": "Ba3Sn2Sb4", "space_group": "C2/c", "property": "Bader charges", "method": {"name": "r²SCAN+rVV10, with Bader's analysis of the density", "program": "our DFT code", "known_error": "In our tests on over 100 crystals, our DFT code's and VASP's mean charges of an element differed by 0.01 e in the median, and by about 0.3 e at most, in perchlorates, where our DFT code's match a calculation with all the electrons."}, "notes": ["Sites are numbered by element in the order of the structure's list, and are given only where an element's atoms differ by 0.05 e or more.", "A Bader charge is not an oxidation state: in a salt it's usually smaller, and in an alloy it also counts how the atoms share the space.", "Our own script averages the atoms' charges, and gives any maximum of the density on a bond between two like atoms of a non-metal or metalloid to those atoms.", "The values leave out spin–orbit coupling."], "caution": "The crystal's structure or ground state is in some doubt; see the notes after the results.", "structure": {"cell": {"a": 10.497, "b": 19.162, "c": 8.295, "beta": 122.04}, "sites": [["Ba", "4e", 0, 0.0656, 0.25], ["Ba", "4e", 0, 0.3169, 0.25], ["Ba", "4e", 0, 0.5626, 0.25], ["Sn", "8f", 0.1581, 0.1754, 0.8454], ["Sb", "8f", 0.2458, 0.4428, 0.2522], ["Sb", "8f", 0.2459, 0.3053, 0.7615]], "relaxed_in": "r²SCAN+rVV10", "starting_structure": "a guess, made by putting other elements into another crystal's structure, and relaxing or resizing it with learned potentials"}, "values": {"mean_charges_e": {"Ba": 1.34, "Sn": 0.28, "Sb": -1.14}, "charges_of_unlike_sites_e": {"Sb1": -1.28, "Sb2": -1.01}, "mean_basin_volumes_Å3": {"Ba": 30.9, "Sn": 29.4, "Sb": 50.5}}, "ground_state": {"method": "r²SCAN+rVV10", "program": "our DFT code", "energy_above_hull_meV_per_atom": 5, "magnetic_order": "none"}, "notes_on_the_results": {"notes": ["The remaining notes are on the crystal's structure and ground state.", "Learned potentials relaxed some other structures of this formula and put them higher, and DFT didn't calculate them, so one may still be lower.", "In r²SCAN+rVV10, a gap as narrow as this crystal's is often half the real one, or less."]}, "run_times": {"this_property": ["Our DFT code, r²SCAN+rVV10 single point with Bader charges (18 atoms, 60 k-points): 25 s on 16 vCPUs (AMD EPYC)."]}}